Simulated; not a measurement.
{"material": "Pm-3m NiAl(110) on I-42d CuBSe₂(110)", "family": "metals on semiconductors and insulators", "design": {"substrate": "CuBSe2", "film": "NiAl", "fit": 1}, "method": "One abrupt interface between two stoichiometric slabs in vacuum, at 0 K, with the film strained to the substrate. Indices are on the axes of each space group's standard setting. Each crystal was relaxed beforehand in r²SCAN+rVV10 in VASP. The learned potential PET-MAD ranked its faces and endings, and with D3 chose the arrangement, and but for magnetic metals and some other magnets set the film's thinning and inner displacements and each slab's far face, which DFT holds as they are. r²SCAN+rVV10 in our DFT code (PAW, 480 eV, dipole correction) relaxed up to 6 Å on each side of the interface, and the same atoms of each slab alone, for up to three pairs of endings. The values are those of the pair with the highest work of separation less the cost of its two cuts, which is the potential's less what the bare slabs gain in DFT. Band edges are those of the unstrained bulk crystals in HSE06, plus any spin–orbit shift from r²SCAN in VASP, lined up by the atoms' potentials in each slab's middle, and followed to the interface along any field there.", "check_against_measurements": {"summary": "The barriers were compared with published measurements on 249 pairs, whatever face was measured and with a pair's two barriers related by its measured gap, and were 0.45 eV off for electrons and 0.53 for holes (root mean square), with the largest misses on wide gaps. Their differences between two substrates under one metal beat predicting none, though for electrons only narrowly without the gaps of over 5 eV, but those between two metals on one substrate didn't: they were 0.44 eV off against 0.38, though 70% of those measured at 0.2 eV or more had the right sign. The works were compared with those of 62 pairs, mostly from liquid drops on ceramics or glass and then raised by 28% (the median by which the solid metals' calculated surface energies exceed their liquids' measured surface tensions), and were 0.76 J/m² too high on average, most of all on nitrides, SiC and diamond, and their differences were worse than predicting none (1.04 against 0.54 J/m²). The dipole is unchecked. Where two metals' barriers were calculated to differ by 0.65 eV or more, the measured difference was typically a third of that, so a ranking of metals is the calculation's, and may not hold in real contacts. The 25 electron barriers that were calculated at 0.6 eV or less, with 1.5 eV or more for holes, were 0.5 eV too low on average. About a fifth of the library was added after this comparison: most of its magnets, ordered alloys and semimetals, every crystal of over 24 atoms, and those with Pr, Nd or a noble gas. Eleven electron barriers with those metals, seven of them Cr's, were then 0.77 eV off, or 0.43 without Cr on BN, which was 2.2 eV too low. Three more were stopped unfinished.", "properties": {"electron barrier": {"bar": "missed, with an error in a change of substrate of 0.63 eV, against a bar of 0.40 and 1.31 for predicting no change", "least_change_taken_as_resolved": "0.65 eV"}, "hole barrier": {"bar": "missed, with an error in a change of substrate of 0.80 eV, against a bar of 0.40 and 1.71 for predicting no change", "least_change_taken_as_resolved": "0.8 eV"}}, "failed": {"a barrier's change between two metals on one substrate": "an error of 0.44 eV, against a bar of 0.40 and 0.38 for predicting no change", "work of separation": "an error in a change of 1.04 J/m², against a bar of 0.45 and 0.54 for predicting no change"}}, "known_limit": "Against measurements of liquid metals on crystals with a gap, this method's works of separation did worse than predicting no change. They are those of ideal, clean faces, and can be many times the measured ones, above all on diamond, SiC and nitrides. Our DFT code often warns that a k-mesh, which is shifted off Γ, lacks the crystal's symmetry. For 107 bulk crystals with that warning, the HSE06 gaps were within 0.1 eV of VASP's. Its effect on the slabs is untested.", "warnings": ["Nothing tests how far the two crystals would react in time, or whether this interface could be grown. Other faces, endings or oxygen contents can give very different values."], "caution": "Some of these results are doubtful; see the notes after them.", "substrate": {"formula": "CuBSe2", "space_group": "I-42d", "lattice_lengths_A": [5.273, 5.273, 9.643], "face": "(110)", "cells_in_the_ending": 1, "outer_planes_before_relaxing": "CuBSe, Se at 0.3 Å, CuBSe at 2.0 Å, Se at 2.2 Å", "on_the_relaxed_bare_face": "each element's outermost atom lies at a depth of 0.0 Å for Se, 0.9 Å for Cu and 1.1 Å for B", "hse06_gap_eV": 2.34, "r2scan_rvv10_gap_without_spin_orbit_coupling_eV": 1.66, "spin_orbit_coupling_included": true, "bare_ionisation_energy_eV": 5.45, "bare_electron_affinity_eV": 3.1}, "film": {"formula": "NiAl", "space_group": "Pm-3m", "lattice_lengths_A": [2.857, 2.857, 2.857], "face": "(110)", "cells_in_the_ending": 1, "outer_planes_before_relaxing": "NiAl, NiAl at 2.0 Å", "on_the_relaxed_bare_face": "each element's outermost atom lies at a depth of 0.0 Å for Al and 0.2 Å for Ni", "note": "The lattice lengths are the unstrained crystal's, and the bare levels the strained film's.", "bare_work_function_eV": 4.94}, "fit": "9 cells of NiAl(110) on 3 of CuBSe₂(110), with [1-13] along [001], in 107.9 Å² and 228 atoms; the film is strained by +3.9% and −0.1% in the plane and −1.4% along its normal", "values": {"electron_barrier_eV": 1.37, "hole_barrier_eV": 0.97, "work_of_separation_J_per_m2": 1.14, "shortest_distance_across_A": 1.95, "interface_dipole_eV": 0.46}, "standard_errors": {}, "definitions": {"electron_barrier_eV": "The substrate's conduction edge less the Fermi level.", "hole_barrier_eV": "The Fermi level less the substrate's valence edge.", "work_of_separation_J_per_m2": "The energy to part the interface into two relaxed slabs, with the film still strained.", "shortest_distance_across_A": "The shortest distance between an atom of the substrate and one of the film.", "interface_dipole_eV": "How far joining raises the film's levels against the substrate's, from where a common vacuum level puts them."}, "search": ["the learned potential PET-MAD, with D3's dispersion, relaxed 32 placings, and has a work of separation of 1.16 J/m² for this one", "CuBSe₂ ends, before relaxing and in one cell of its face, in CuBSe, Se at 0.3 Å, CuBSe at 2.0 Å, Se at 2.2 Å", "NiAl ends, before relaxing and in one cell of its face, in NiAl, NiAl at 2.0 Å"], "other_endings": [], "bonding": "shortest distance across 1.95 Å (Ni–B, the film's atom first); contacts within 1.17 times their covalent radii and 0.7 Å of both atoms' shortest: Ni–B 2.8 per nm² at 1.95–2.17 Å, Ni–Se 4.6 per nm² at 2.36–2.68 Å, Ni–Cu 5.6 per nm² at 2.37–2.51 Å, Al–Se 5.6 per nm² at 2.44–2.60 Å, Al–Cu 4.6 per nm² at 2.58–2.71 Å", "structure": {"cell_A": [[-7.628, 5.899, 0.0], [-3.029, -11.799, 0.0], [0.0, 0.0, 43.2]], "symbols": "Se Cu B Se Se Cu B Se Se Cu B Se Se Cu B Se Se Cu B Se Se Cu B Se Se Cu B Se Se Cu B Se Se Cu B Se Se Cu B Se Se Cu B Se Se Cu B Se Se Cu B Se Se Cu B Se Se Cu B Se Se Cu B Se Se Cu B Se Se Cu B Se Se Cu B Se Se Cu B Se Se Cu B Se Se Cu B Se Se Cu B Se Se Cu B Se Se Cu B Se Se Cu B Se Se Cu B Se Se Cu B Se Se Cu B Se Se Cu B Se Ni Al Ni Al Ni Al Ni Al Ni Al Ni Al Ni Al Ni Al Ni Al Ni Al Ni Al Ni Al Ni Al Ni Al Ni Al Ni Al Ni Al Ni Al Ni Al Ni Al Ni Al Ni Al Ni Al Ni Al Ni Al Ni Al Ni Al Ni Al Ni Al Ni Al Ni Al Ni Al Ni Al Ni Al Ni Al Ni Al Ni Al Ni Al Ni Al Ni Al Ni Al Ni Al Ni Al Ni Al Ni Al Ni Al Ni Al Ni Al Ni Al Ni Al Ni Al Ni Al Ni Al Ni Al", "substrate_atoms": 120, "positions_from_the_learned_potential_A": [[-6.96, 0.95, 6.94], [-8.76, -0.19, 7.87], [-6.63, 2.56, 7.94], [-3.24, -2.5, 7.59], [-7.85, 3.62, 9.14], [-6.22, 0.22, 9.1], [-2.2, -2.96, 9.32], [-2.38, -5.03, 9.52], [-3.1, -2.08, 11.02], [-6.83, 2.96, 11.2], [-1.52, -5.9, 11.19], [-7.16, 0.61, 11.33], [-2.57, -5.3, 12.87], [-2.28, -2.95, 13.05], [-6.1, 0.0, 13.05], [-7.71, 3.82, 13.22], [-6.94, 0.87, 14.74], [-1.51, -5.9, 14.91], [-6.86, 2.95, 14.91], [-3.34, -2.35, 15.08], [-7.92, 3.55, 16.6], [-6.1, 0.0, 16.77], [-2.28, -2.95, 16.77], [-2.36, -5.03, 16.95], [-3.13, -2.08, 18.47], [-6.86, 2.95, 18.64], [-1.51, -5.9, 18.64], [-7.15, 0.6, 18.81], [-2.61, -5.24, 20.31], [-2.32, -2.89, 20.68], [-6.1, -0.01, 20.51], [-7.71, 3.79, 20.77], [-6.87, 0.89, 22.25], [-9.11, 0.11, 22.29], [-6.68, 2.97, 22.42], [-3.52, -2.44, 22.82], [-7.51, 3.32, 24.33], [-7.24, -6.84, 24.55], [-3.51, -3.51, 24.61], [-2.6, -5.25, 24.29], [-3.9, -10.85, 6.94], [-2.67, -0.19, 7.87], [-3.56, -9.24, 7.94], [-4.77, 3.39, 7.59], [-4.79, -8.18, 9.14], [-3.16, -11.58, 9.1], [-6.76, -8.86, 9.32], [-3.91, 0.87, 9.52], [-7.66, -7.98, 11.02], [-3.76, -8.84, 11.2], [-3.05, -0.0, 11.19], [-1.06, 0.61, 11.33], [-4.11, 0.6, 12.87], [-3.81, 2.95, 13.05], [-3.03, -11.8, 13.05], [-4.64, -7.98, 13.22], [-3.88, -10.93, 14.74], [-3.05, 0.0, 14.91], [-3.8, -8.85, 14.91], [-4.87, 3.55, 15.08], [-4.85, -8.25, 16.6], [-0.0, 0.0, 16.77], [-3.81, 2.95, 16.77], [-3.9, 0.87, 16.95], [-7.69, -7.98, 18.47], [-3.8, -8.85, 18.64], [-3.05, 0.0, 18.64], [-1.06, 0.6, 18.81], [-4.09, 0.57, 20.35], [-3.76, 2.9, 20.43], [-7.62, 5.86, 20.49], [-4.63, -7.96, 20.61], [-3.79, -10.95, 22.18], [-2.92, -0.21, 22.24], [-3.71, -8.84, 22.23], [-4.73, 3.57, 22.47], [-4.69, -8.09, 23.82], [-6.32, 0.1, 24.48], [-6.56, -8.8, 24.24], [-3.58, 0.97, 24.23], [-5.43, -4.95, 6.94], [-7.23, -6.09, 7.87], [-5.09, -3.34, 7.94], [-9.34, -2.5, 7.59], [-6.32, -2.28, 9.14], [-4.69, -5.68, 9.1], [-8.3, -2.96, 9.32], [-8.48, -5.03, 9.52], [-9.19, -2.08, 11.02], [-5.29, -2.94, 11.2], [-7.62, -5.9, 11.19], [-5.62, -5.29, 11.33], [-8.67, -5.3, 12.87], [-8.38, -2.95, 13.05], [-4.56, -5.9, 13.05], [-6.18, -2.08, 13.22], [-5.41, -5.03, 14.74], [-7.61, -5.9, 14.91], [-5.33, -2.95, 14.91], [-9.44, -2.35, 15.08], [-6.39, -2.35, 16.6], [-4.56, -5.9, 16.77], [-8.38, -2.95, 16.77], [-8.46, -5.03, 16.95], [-9.22, -2.08, 18.47], [-5.33, -2.95, 18.64], [-7.61, -5.9, 18.64], [-5.62, -5.3, 18.81], [-8.69, -5.29, 20.29], [-8.38, -2.96, 20.48], [-4.6, -5.87, 20.52], [-6.2, -2.07, 20.63], [-5.43, -5.05, 22.25], [-7.62, -5.87, 22.29], [-5.43, -2.98, 22.31], [-9.44, -2.25, 22.47], [-6.58, -2.3, 23.96], [-1.23, -0.38, 24.36], [-8.6, -2.85, 24.25], [-8.8, -4.92, 24.28], [-9.69, -6.54, 36.12], [-8.59, -4.24, 36.26], [-7.91, -5.56, 34.19], [-10.36, -5.23, 34.24], [-9.68, -6.54, 32.25], [-8.58, -4.24, 32.24], [-7.91, -5.55, 30.26], [-10.36, -5.21, 30.24], [-9.68, -6.51, 28.21], [-8.61, -4.2, 28.29], [-7.9, -5.45, 26.4], [-10.44, -5.23, 26.24], [-2.58, -2.61, 36.12], [-1.48, -0.31, 36.26], [-0.8, -1.62, 34.19], [-3.26, -1.29, 34.24], [-2.58, -2.6, 32.25], [-1.48, -0.31, 32.24], [-0.79, -1.61, 30.27], [-3.26, -1.29, 30.29], [-2.56, -2.61, 28.35], [-1.5, -0.29, 28.31], [-0.85, -1.58, 26.44], [-3.28, -1.41, 26.31], [-6.13, -4.57, 36.12], [-5.04, -2.28, 36.26], [-4.35, -3.59, 34.19], [-6.81, -3.26, 34.24], [-6.13, -4.57, 32.25], [-5.03, -2.28, 32.24], [-4.35, -3.61, 30.29], [-6.81, -3.26, 30.27], [-6.13, -4.58, 28.28], [-5.03, -2.3, 28.35], [-4.34, -3.59, 26.38], [-6.76, -3.27, 26.3], [-3.42, -9.82, 36.12], [-2.32, -7.52, 36.26], [-9.27, -2.93, 34.19], [-4.09, -8.5, 34.24], [-3.41, -9.81, 32.25], [-2.31, -7.52, 32.24], [-9.25, -2.91, 30.26], [-4.09, -8.51, 30.24], [-3.41, -9.8, 28.19], [-2.31, -7.52, 28.27], [-9.19, -2.83, 26.25], [-4.04, -8.52, 26.18], [-3.94, 0.02, 36.12], [-5.87, -9.49, 36.26], [-2.16, 1.0, 34.19], [-4.62, 1.33, 34.24], [-3.93, 0.02, 32.25], [-5.87, -9.49, 32.24], [-2.16, 1.01, 30.26], [-4.61, 1.33, 30.26], [-3.94, -0.02, 28.29], [-5.87, -9.53, 28.24], [-2.22, 0.89, 26.28], [-4.73, 1.26, 26.36], [-7.49, -1.95, 36.12], [-6.4, 0.34, 36.26], [-5.71, -0.97, 34.19], [-8.17, -0.64, 34.24], [-7.49, -1.95, 32.25], [-6.39, 0.34, 32.24], [-5.71, -0.95, 30.27], [-8.17, -0.63, 30.27], [-7.49, -1.94, 28.29], [-6.43, 0.37, 28.31], [-5.74, -1.01, 26.51], [-8.18, -0.62, 26.27], [-4.78, -7.2, 36.12], [-3.68, -4.9, 36.26], [-3.0, -6.21, 34.19], [-5.45, -5.88, 34.24], [-4.77, -7.19, 32.25], [-3.67, -4.9, 32.24], [-3.0, -6.23, 30.28], [-5.45, -5.91, 30.25], [-4.76, -7.24, 28.2], [-3.68, -4.91, 28.32], [-3.04, -6.2, 26.42], [-5.48, -5.88, 26.29], [-5.3, 2.64, 36.12], [-7.23, -6.87, 36.26], [-6.55, -8.18, 34.19], [-5.97, 3.95, 34.24], [-5.29, 2.64, 32.25], [-7.23, -6.87, 32.24], [-6.54, -8.19, 30.24], [-5.97, 3.97, 30.25], [-5.3, 2.66, 28.27], [-7.22, -6.87, 28.28], [-6.59, -8.26, 26.32], [-5.93, 3.96, 26.26], [-8.85, 0.67, 36.12], [-7.75, 2.97, 36.26], [-7.07, 1.65, 34.19], [-1.9, -3.91, 34.24], [-8.85, 0.67, 32.25], [-7.75, 2.97, 32.24], [-7.06, 1.67, 30.27], [-1.89, -3.93, 30.28], [-8.86, 0.69, 28.27], [-7.73, 2.98, 28.29], [-7.1, 1.67, 26.32], [-1.89, -3.89, 26.34]], "relaxed_positions_A": [[-6.96, 0.95, 6.94], [-8.76, -0.19, 7.87], [-6.63, 2.56, 7.94], [-3.24, -2.5, 7.59], [-7.85, 3.62, 9.14], [-6.22, 0.22, 9.1], [-2.2, -2.96, 9.32], [-2.38, -5.03, 9.52], [-3.1, -2.08, 11.02], [-6.83, 2.96, 11.2], [-1.52, -5.9, 11.19], [-7.16, 0.61, 11.33], [-2.57, -5.3, 12.87], [-2.28, -2.95, 13.05], [-6.1, 0.0, 13.05], [-7.71, 3.82, 13.22], [-6.94, 0.87, 14.74], [-1.51, -5.9, 14.91], [-6.86, 2.95, 14.91], [-3.34, -2.35, 15.08], [-7.92, 3.55, 16.6], [-6.1, 0.0, 16.77], [-2.28, -2.95, 16.77], [-2.36, -5.03, 16.95], [-3.13, -2.08, 18.47], [-6.86, 2.95, 18.64], [-1.51, -5.9, 18.64], [-7.15, 0.6, 18.81], [-2.61, -5.23, 20.31], [-2.33, -2.88, 20.69], [-6.1, -0.01, 20.52], [-7.71, 3.8, 20.76], [-6.85, 0.89, 22.25], [-9.11, 0.14, 22.32], [-6.66, 2.98, 22.41], [-3.51, -2.42, 22.8], [-7.51, 3.33, 24.3], [-7.3, -6.85, 24.58], [-3.5, -3.46, 24.64], [-2.63, -5.19, 24.31], [-3.9, -10.85, 6.94], [-2.67, -0.19, 7.87], [-3.56, -9.24, 7.94], [-4.77, 3.39, 7.59], [-4.79, -8.18, 9.14], [-3.16, -11.58, 9.1], [-6.76, -8.86, 9.32], [-3.91, 0.87, 9.52], [-7.66, -7.98, 11.02], [-3.76, -8.84, 11.2], [-3.05, -0.0, 11.19], [-1.06, 0.61, 11.33], [-4.11, 0.6, 12.87], [-3.81, 2.95, 13.05], [-3.03, -11.8, 13.05], [-4.64, -7.98, 13.22], [-3.88, -10.93, 14.74], [-3.05, 0.0, 14.91], [-3.8, -8.85, 14.91], [-4.87, 3.55, 15.08], [-4.85, -8.25, 16.6], [0.0, 0.0, 16.77], [-3.81, 2.95, 16.77], [-3.9, 0.87, 16.95], [-7.69, -7.98, 18.47], [-3.8, -8.85, 18.64], [-3.05, 0.0, 18.64], [-1.06, 0.6, 18.81], [-4.09, 0.57, 20.34], [-3.74, 2.9, 20.41], [-7.63, 5.87, 20.5], [-4.62, -7.96, 20.61], [-3.8, -10.94, 22.18], [-2.93, -0.19, 22.26], [-3.72, -8.83, 22.25], [-4.73, 3.6, 22.43], [-4.72, -8.05, 23.84], [-6.33, 0.1, 24.51], [-6.58, -8.77, 24.19], [-3.6, 1.02, 24.23], [-5.43, -4.95, 6.94], [-7.23, -6.09, 7.87], [-5.09, -3.34, 7.94], [-9.34, -2.5, 7.59], [-6.32, -2.28, 9.14], [-4.69, -5.68, 9.1], [-8.3, -2.96, 9.32], [-8.48, -5.03, 9.52], [-9.19, -2.08, 11.02], [-5.29, -2.94, 11.2], [-7.62, -5.9, 11.19], [-5.62, -5.29, 11.33], [-8.67, -5.3, 12.87], [-8.38, -2.95, 13.05], [-4.56, -5.9, 13.05], [-6.18, -2.08, 13.22], [-5.41, -5.03, 14.74], [-7.61, -5.9, 14.91], [-5.33, -2.95, 14.91], [-9.44, -2.35, 15.08], [-6.39, -2.35, 16.6], [-4.56, -5.9, 16.77], [-8.38, -2.95, 16.77], [-8.46, -5.03, 16.95], [-9.22, -2.08, 18.47], [-5.33, -2.95, 18.64], [-7.61, -5.9, 18.64], [-5.62, -5.3, 18.81], [-8.69, -5.28, 20.3], [-8.38, -2.94, 20.5], [-4.6, -5.87, 20.52], [-6.19, -2.07, 20.63], [-5.42, -5.03, 22.24], [-7.63, -5.85, 22.32], [-5.43, -2.96, 22.31], [-9.45, -2.23, 22.47], [-6.6, -2.31, 23.95], [-1.18, -0.38, 24.39], [-8.6, -2.84, 24.27], [-8.82, -4.91, 24.3], [-9.68, -6.56, 36.17], [-8.58, -4.27, 36.3], [-7.9, -5.58, 34.23], [-10.36, -5.25, 34.28], [-9.68, -6.56, 32.29], [-8.58, -4.27, 32.29], [-7.9, -5.58, 30.29], [-10.36, -5.24, 30.28], [-9.67, -6.52, 28.23], [-8.59, -4.22, 28.33], [-7.9, -5.43, 26.41], [-10.44, -5.25, 26.29], [-2.58, -2.63, 36.17], [-1.48, -0.34, 36.3], [-0.8, -1.65, 34.23], [-3.25, -1.32, 34.28], [-2.57, -2.63, 32.29], [-1.47, -0.34, 32.29], [-0.79, -1.65, 30.29], [-3.25, -1.31, 30.32], [-2.55, -2.63, 28.38], [-1.49, -0.3, 28.35], [-0.86, -1.59, 26.48], [-3.27, -1.43, 26.35], [-6.13, -4.6, 36.17], [-5.03, -2.3, 36.3], [-4.35, -3.61, 34.23], [-6.8, -3.28, 34.28], [-6.12, -4.6, 32.29], [-5.03, -2.3, 32.29], [-4.35, -3.65, 30.32], [-6.8, -3.29, 30.3], [-6.12, -4.6, 28.29], [-5.01, -2.33, 28.39], [-4.31, -3.61, 26.41], [-6.71, -3.28, 26.31], [-3.41, -9.84, 36.17], [-2.32, -7.55, 36.3], [-9.26, -2.96, 34.23], [-4.09, -8.53, 34.28], [-3.41, -9.84, 32.29], [-2.31, -7.55, 32.29], [-9.25, -2.93, 30.3], [-4.09, -8.53, 30.27], [-3.39, -9.8, 28.21], [-2.3, -7.54, 28.3], [-9.17, -2.86, 26.25], [-4.02, -8.55, 26.2], [-3.93, -0.01, 36.17], [-5.87, -9.51, 36.3], [-2.16, 0.98, 34.23], [-4.61, 1.3, 34.28], [-3.93, -0.01, 32.29], [-5.86, -9.51, 32.29], [-2.17, 0.99, 30.3], [-4.61, 1.31, 30.29], [-3.94, -0.05, 28.31], [-5.86, -9.55, 28.27], [-2.24, 0.87, 26.29], [-4.72, 1.22, 26.39], [-7.49, -1.98, 36.17], [-6.39, 0.32, 36.3], [-5.71, -0.99, 34.23], [-8.16, -0.66, 34.28], [-7.48, -1.97, 32.29], [-6.39, 0.32, 32.29], [-5.71, -0.98, 30.3], [-8.16, -0.66, 30.3], [-7.47, -1.97, 28.3], [-6.41, 0.35, 28.36], [-5.72, -1.01, 26.55], [-8.14, -0.65, 26.3], [-4.77, -7.22, 36.17], [-3.67, -4.92, 36.3], [-2.99, -6.24, 34.23], [-5.45, -5.91, 34.28], [-4.76, -7.22, 32.29], [-3.67, -4.92, 32.29], [-2.99, -6.25, 30.32], [-5.44, -5.94, 30.28], [-4.76, -7.28, 28.19], [-3.66, -4.95, 28.35], [-3.01, -6.22, 26.41], [-5.47, -5.9, 26.32], [-5.29, 2.61, 36.17], [-7.23, -6.89, 36.3], [-6.54, -8.2, 34.23], [-5.97, 3.93, 34.28], [-5.29, 2.62, 32.29], [-7.22, -6.89, 32.29], [-6.54, -8.22, 30.27], [-5.97, 3.95, 30.28], [-5.29, 2.63, 28.27], [-7.22, -6.88, 28.3], [-6.58, -8.31, 26.31], [-5.95, 3.92, 26.3], [-8.85, 0.65, 36.17], [-7.75, 2.94, 36.3], [-7.07, 1.63, 34.23], [-1.89, -3.94, 34.28], [-8.84, 0.65, 32.29], [-7.74, 2.94, 32.29], [-7.06, 1.65, 30.3], [-1.88, -3.96, 30.31], [-8.83, 0.64, 28.28], [-7.73, 2.95, 28.33], [-7.09, 1.64, 26.33], [-1.86, -3.91, 26.39]], "largest_force_eV_per_A": 0.016}, "notes_on_the_results": {"warnings": ["The joined cell has rearranged, moving an atom of Cu in CuBSe₂ by 2.9 Å, and another search could end elsewhere."]}, "run_times": ["structure search with the learned potential PET-MAD and D3 (228 atoms): 520 s on 16 vCPUs (AMD EPYC).", "r²SCAN+rVV10 potentials and edges of a bulk crystal in our DFT code (8 atoms): 9 s on 16 vCPUs (AMD EPYC).", "HSE06 band edges of a bulk crystal in our DFT code (8 atoms): 15 s on 16 vCPUs (AMD EPYC).", "r²SCAN+rVV10 relaxation of a slab in our DFT code, 3 runs (108 to 228 atoms): 122 to 1,212 s each on 16 vCPUs (AMD EPYC, Intel Xeon).", "r²SCAN+rVV10 single point of a slab in our DFT code (228 atoms): 440 s on 60 vCPUs (Intel Xeon).", "r²SCAN+rVV10 single point of a slab in our DFT code, 2 runs (108 to 120 atoms): 164 to 339 s each on 16 vCPUs (AMD EPYC, Intel Xeon)."]}